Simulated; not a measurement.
{"material": "P6₃/mmc MoS₂(0001) on P3₁21 GaPO₄(0001)", "family": "junctions of semiconductors and insulators", "design": {"substrate": "GaPO4", "film": "MoS2", "fit": 1}, "method": "One abrupt interface between two stoichiometric slabs in vacuum, at 0 K, with the film strained to the substrate. Indices are on the axes of each space group's standard setting. Each crystal was relaxed beforehand in r²SCAN+rVV10 in VASP. The learned potential PET-MAD ranked its faces and endings, and with D3 chose the arrangement, and but for magnetic metals and some other magnets set the film's thinning and inner displacements and each slab's far face, which DFT holds as they are. r²SCAN+rVV10 in our DFT code (PAW, 480 eV, dipole correction) relaxed up to 6 Å on each side of the interface, and the same atoms of each slab alone, for up to three pairs of endings. The values are those of the pair with the highest work of separation less the cost of its two cuts, which is the potential's. That pair's bare substrate is then looked up in a table, made once beforehand, of the slabs that this library's calculations relaxed for the same cut of that face. The lowest in the same cell and on the same k-mesh is taken, unless one on another mesh, or in a smaller cell that tiles this one, is clearly lower. Any with more paired anions is passed over. The table's slab is run as it stands, in this cell and on this k-mesh, and here it's 0.40 J/m² lower than the search's own. So the work of separation, the substrate's bare levels and the dipole are that slab's. The bare film is the search's own, and may not be its lowest. The film is then joined to that slab again, as it is wherever under 0.5 J/m² of work is left. On that build the new cell ends 0.41 J/m² below the first, so it's reported, and its positions from the learned potential are that placing's. The single points of both bare slabs are then that build's too, as are the bulk runs that line the slabs up. HSE06's edges are from an earlier build, and keep the places that they have there against the middle of r²SCAN+rVV10's gap. Band edges are those of the unstrained bulk crystals in HSE06, plus any spin–orbit shift, lined up by the atoms' potentials in each slab's middle, and followed to the interface along any field there. The spin–orbit shifts of GaPO₄ and MoS₂ are from r²SCAN in VASP.", "check_against_measurements": {"summary": "The valence offsets were compared with published measurements on 103 pairs, whatever face was measured, and the conduction offsets on 40, many of them derived from measured gaps. They were 0.91 and 0.93 eV off (root mean square). Half of the valence offsets were within 0.38 eV, but 19 missed by over 1 eV, and the worst by 3.9 eV. Sorted afterwards, those with a face that is said to be made neutral by a partly filled plane, or with a warning of a field, did no better than predicting no change, and those with a gap of over 6 eV were about 1.2 eV off. The work and the dipole are unchecked. About a fifth of the library was added after this comparison: most of its magnets, ordered alloys and semimetals, every crystal of over 24 atoms, and those with Pr, Nd or a noble gas.", "properties": {"valence offset": {"bar": "missed, with a mean error in a change of 0.92 eV, against a bar of 0.35 and 1.76 for predicting no change", "least_change_taken_as_resolved": "0.95 eV"}, "conduction offset": {"bar": "missed, with a mean error in a change of 0.70 eV, against a bar of 0.35 and 1.42 for predicting no change", "least_change_taken_as_resolved": "0.95 eV"}}}, "warnings": ["Nothing tests how far the two crystals would react in time, or whether this interface could be grown. Other faces, endings or oxygen contents can give very different values."], "caution": "Some of these results are doubtful; see the notes after them.", "substrate": {"formula": "GaPO4", "space_group": "P3_121", "lattice_lengths_A": [4.842, 4.842, 11.032], "face": "(0001)", "cells_in_the_ending": 2, "outer_planes_before_relaxing": "Ga, O₂ at 0.6 Å, O₂ at 1.4 Å, P₂ at 1.8 Å", "on_the_relaxed_bare_face": "each element's outermost atom lies at a depth of 0.0 Å for O, 0.4 Å for Ga and 1.2 Å for P", "hse06_gap_eV": 6.71, "r2scan_rvv10_gap_without_spin_orbit_coupling_eV": 5.38, "spin_orbit_coupling_included": true, "bare_ionisation_energy_eV": 8.83, "bare_electron_affinity_eV": 2.12}, "film": {"formula": "MoS2", "space_group": "P6_3/mmc", "lattice_lengths_A": [3.175, 3.175, 12.402], "face": "(0001)", "cells_in_the_ending": 1, "outer_planes_before_relaxing": "S, Mo at 1.6 Å", "on_the_relaxed_bare_face": "each element's outermost atom lies at a depth of 0.0 Å for S and 1.5 Å for Mo", "note": "The lattice lengths are the unstrained crystal's, and the bare levels the strained film's.", "hse06_gap_eV": 1.45, "r2scan_rvv10_gap_without_spin_orbit_coupling_eV": 1.01, "spin_orbit_coupling_included": true, "bare_ionisation_energy_eV": 5.81, "bare_electron_affinity_eV": 4.37}, "fit": "9 cells of MoS₂(0001) on 4 of GaPO₄(0001), with [1-210] along [2-1-10], in 81.2 Å² and 252 atoms; the film is strained by +1.7% and +1.7% in the plane and −0.3% along its normal", "values": {"valence_offset_eV": 2.33, "conduction_offset_eV": -2.93, "work_of_separation_J_per_m2": 0.31, "shortest_distance_across_A": 2.68, "interface_dipole_eV": -0.68, "alignment": "straddling (type I), with the lower conduction edge in MoS₂ and the higher valence edge in MoS₂"}, "standard_errors": {}, "definitions": {"valence_offset_eV": "The film's valence edge less the substrate's.", "conduction_offset_eV": "The film's conduction edge less the substrate's.", "work_of_separation_J_per_m2": "The energy to part the interface into two relaxed slabs, with the film still strained.", "shortest_distance_across_A": "The shortest distance between an atom of the substrate and one of the film.", "interface_dipole_eV": "How far joining raises the film's levels against the substrate's, from where a common vacuum level puts them."}, "search": ["the learned potential PET-MAD, with D3's dispersion, relaxed 32 placings, and has a work of separation of 0.37 J/m² for the first joined cell, against its own bare slabs", "GaPO₄(0001) is made neutral by a partly filled outer plane, and ends, before relaxing and in 2 cells of its face, in Ga, O₂ at 0.6 Å, O₂ at 1.4 Å, P₂ at 1.8 Å", "MoS₂ ends, before relaxing and in one cell of its face, in S, Mo at 1.6 Å"], "other_endings": [], "bonding": "shortest distance across 2.68 Å (S–Ga, the film's atom first); contacts within 1.17 times their covalent radii and 0.7 Å of both atoms' shortest: none", "structure": {"cell_A": [[-4.842, 8.387, 0.0], [-4.842, -8.387, 0.0], [0.0, 0.0, 60.48]], "symbols": "Ga O O O O P P O O O O Ga Ga O O O O P P O O O O Ga Ga O O O O P P O O O O Ga Ga O O O O P P O O O O Ga Ga O O O O P P O O O O Ga Ga O O O O P P O O O O Ga Ga O O O O P P O O O O Ga Ga O O O O P P O O O O Ga Ga O O O O P P O O O O Ga Ga O O O O P P O O O O Ga Ga O O O O P P O O O O Ga Ga O O O O P P O O O O Ga S Mo S S Mo S S Mo S S Mo S S Mo S S Mo S S Mo S S Mo S S Mo S S Mo S S Mo S S Mo S S Mo S S Mo S S Mo S S Mo S S Mo S S Mo S S Mo S S Mo S S Mo S S Mo S S Mo S S Mo S S Mo S S Mo S S Mo S S Mo S S Mo S S Mo S S Mo S S Mo S S Mo S S Mo S S Mo S S Mo S", "substrate_atoms": 144, "positions_from_the_learned_potential_A": [[-5.22, 7.28, 8.85], [-3.88, -2.09, 7.59], [-6.32, 2.33, 7.84], [-1.69, -2.37, 8.87], [-4.09, 1.52, 8.95], [-3.26, -2.24, 8.89], [-5.54, 1.68, 9.05], [-1.22, 0.43, 9.53], [-6.32, 0.44, 9.51], [-3.64, -1.32, 10.07], [-6.1, 2.83, 10.15], [-2.67, 0.06, 10.76], [-7.44, -0.01, 10.86], [-3.65, 1.35, 11.54], [-8.47, 1.32, 11.54], [-1.68, -0.56, 12.24], [-6.52, -0.54, 12.34], [-1.09, -1.89, 12.73], [-5.94, -1.89, 12.73], [-4.47, -1.7, 13.12], [-6.89, 2.5, 13.12], [-1.82, -2.49, 13.93], [-4.24, 1.7, 13.93], [-3.52, -2.3, 14.56], [-5.94, 1.9, 14.56], [-1.77, 0.33, 15.2], [-6.62, 0.33, 15.2], [-3.56, -1.17, 16.01], [-5.98, 3.02, 16.01], [-2.66, -0.0, 16.4], [-7.5, 0.0, 16.4], [-3.56, 1.17, 16.8], [-8.4, 1.17, 16.8], [-1.77, -0.33, 17.61], [-6.62, -0.33, 17.61], [-1.1, -1.9, 18.24], [-5.94, -1.9, 18.24], [-4.24, -1.7, 18.87], [-6.67, 2.49, 18.87], [-2.05, -2.5, 19.69], [-4.47, 1.7, 19.69], [-3.51, -2.3, 20.08], [-5.94, 1.89, 20.08], [-1.66, 0.52, 20.47], [-6.5, 0.52, 20.47], [-3.67, -1.37, 21.29], [-6.09, 2.82, 21.29], [-2.65, -0.0, 21.92], [-7.49, -0.0, 21.92], [-3.67, 1.37, 22.55], [-8.51, 1.37, 22.55], [-1.66, -0.52, 23.36], [-6.5, -0.52, 23.36], [-1.13, -1.91, 23.79], [-5.93, -1.89, 23.74], [-4.49, -1.69, 24.23], [-6.9, 2.5, 24.21], [-1.94, -2.46, 25.0], [-4.35, 1.74, 25.01], [-3.6, -2.17, 25.77], [-6.02, 2.02, 25.75], [-1.78, 0.43, 26.28], [-6.85, 0.66, 26.71], [-3.52, -1.02, 27.21], [-6.02, 3.21, 27.17], [-2.49, 0.05, 27.58], [-8.22, 0.49, 27.38], [-3.19, 1.27, 28.22], [-4.32, -6.74, 27.39], [-1.52, -0.4, 28.68], [-8.19, -0.21, 28.8], [-4.81, 7.1, 28.38], [-7.64, 3.09, 8.85], [-1.46, 2.1, 7.59], [-3.89, 6.53, 7.84], [-4.11, -6.56, 8.87], [-6.51, -2.68, 8.95], [-5.68, -6.44, 8.89], [-7.96, -2.51, 9.05], [-3.64, -3.77, 9.53], [-3.9, 4.63, 9.51], [-6.06, -5.52, 10.07], [-8.52, -1.36, 10.15], [-5.1, -4.14, 10.76], [-5.02, 4.18, 10.86], [-6.07, -2.84, 11.54], [-6.05, 5.52, 11.54], [-4.11, -4.75, 12.24], [-4.1, 3.66, 12.34], [-8.36, 2.3, 12.73], [-3.51, 2.3, 12.73], [-2.05, 2.5, 13.12], [-4.47, 6.69, 13.12], [-4.24, -6.69, 13.93], [-6.67, -2.49, 13.93], [-1.1, 1.9, 14.56], [-3.52, 6.09, 14.56], [-4.19, -3.86, 15.2], [-4.19, 4.53, 15.2], [-5.98, -5.37, 16.01], [-8.4, -1.17, 16.01], [-5.08, -4.19, 16.4], [-5.08, 4.19, 16.4], [-5.98, -3.02, 16.8], [-5.98, 5.37, 16.8], [-4.19, -4.53, 17.61], [-4.19, 3.86, 17.61], [-3.52, -6.09, 18.24], [-3.52, 2.3, 18.24], [-1.82, 2.49, 18.87], [-4.24, 6.69, 18.87], [-4.47, -6.69, 19.69], [-6.89, -2.5, 19.69], [-5.93, -6.49, 20.08], [-8.36, -2.3, 20.08], [-4.08, -3.67, 20.47], [-4.08, 4.72, 20.47], [-6.09, -5.56, 21.29], [-8.51, -1.37, 21.29], [-5.07, -4.19, 21.92], [-5.07, 4.19, 21.92], [-6.09, -2.82, 22.55], [-6.09, 5.56, 22.55], [-4.08, -4.72, 23.36], [-4.08, 3.67, 23.36], [-8.35, 2.3, 23.74], [-3.55, 2.28, 23.79], [-2.08, 2.4, 24.19], [-4.51, 6.59, 24.2], [-4.28, -6.72, 24.89], [-6.7, -2.53, 24.88], [-5.86, -6.43, 25.66], [-8.28, -2.24, 25.67], [-4.49, -3.5, 26.73], [-4.23, 4.6, 26.24], [-6.54, -4.99, 26.64], [-8.94, -0.77, 26.63], [-5.85, -3.7, 27.39], [-4.96, 4.24, 27.54], [-6.83, -2.57, 27.38], [-5.61, 5.49, 28.17], [-5.83, -4.38, 28.81], [-4.01, 3.76, 28.64], [-2.44, 2.9, 28.39], [-9.16, 0.33, 52.89], [-7.55, 1.27, 51.35], [-9.16, 0.33, 49.81], [-7.55, 1.27, 46.77], [-9.16, 0.33, 45.22], [-7.55, 1.27, 43.68], [-9.16, 0.34, 40.58], [-7.55, 1.27, 39.04], [-9.16, 0.34, 37.5], [-7.55, 1.27, 34.44], [-9.16, 0.34, 32.9], [-7.55, 1.27, 31.36], [-5.94, 0.33, 52.89], [-4.32, 1.27, 51.35], [-5.93, 0.33, 49.81], [-4.32, 1.27, 46.77], [-5.94, 0.33, 45.22], [-4.32, 1.27, 43.68], [-5.94, 0.34, 40.58], [-4.32, 1.27, 39.04], [-5.94, 0.34, 37.5], [-4.32, 1.27, 34.44], [-5.93, 0.34, 32.9], [-4.32, 1.27, 31.36], [-2.71, 0.33, 52.89], [-1.09, 1.27, 51.35], [-2.71, 0.33, 49.81], [-1.09, 1.27, 46.77], [-2.71, 0.33, 45.22], [-1.09, 1.27, 43.68], [-2.71, 0.34, 40.58], [-1.09, 1.27, 39.04], [-2.71, 0.34, 37.5], [-1.09, 1.27, 34.44], [-2.71, 0.34, 32.9], [-1.09, 1.27, 31.36], [-7.55, -2.46, 52.89], [-5.94, -1.53, 51.35], [-7.55, -2.46, 49.81], [-5.94, -1.53, 46.77], [-7.55, -2.46, 45.22], [-5.94, -1.53, 43.68], [-7.55, -2.46, 40.58], [-5.93, -1.53, 39.04], [-7.55, -2.46, 37.5], [-5.93, -1.52, 34.44], [-7.55, -2.46, 32.9], [-5.93, -1.52, 31.36], [-4.32, -2.46, 52.89], [-2.71, -1.53, 51.35], [-4.32, -2.46, 49.81], [-2.71, -1.53, 46.77], [-4.32, -2.46, 45.22], [-2.71, -1.53, 43.68], [-4.32, -2.46, 40.58], [-2.71, -1.53, 39.04], [-4.32, -2.46, 37.5], [-2.71, -1.52, 34.44], [-4.32, -2.46, 32.9], [-2.71, -1.52, 31.36], [-5.94, 5.93, 52.89], [-4.32, 6.86, 51.35], [-5.93, 5.93, 49.81], [-4.32, 6.86, 46.77], [-5.94, 5.92, 45.22], [-4.32, 6.86, 43.68], [-5.94, 5.93, 40.58], [-4.32, 6.86, 39.04], [-5.94, 5.93, 37.5], [-4.32, 6.86, 34.44], [-5.93, 5.93, 32.9], [-4.32, 6.86, 31.36], [-5.94, -5.26, 52.89], [-4.32, -4.32, 51.35], [-5.93, -5.26, 49.81], [-4.32, -4.33, 46.77], [-5.94, -5.26, 45.22], [-4.32, -4.33, 43.68], [-5.94, -5.25, 40.58], [-4.32, -4.32, 39.04], [-5.94, -5.25, 37.5], [-4.32, -4.32, 34.44], [-5.93, -5.25, 32.9], [-4.32, -4.32, 31.36], [-7.55, 3.13, 52.89], [-5.94, 4.06, 51.35], [-7.55, 3.13, 49.81], [-5.94, 4.06, 46.77], [-7.55, 3.13, 45.22], [-5.94, 4.06, 43.68], [-7.55, 3.14, 40.58], [-5.94, 4.07, 39.04], [-7.55, 3.13, 37.5], [-5.93, 4.07, 34.44], [-7.55, 3.14, 32.9], [-5.93, 4.07, 31.36], [-4.32, 3.13, 52.89], [-2.71, 4.06, 51.35], [-4.32, 3.13, 49.81], [-2.71, 4.06, 46.77], [-4.32, 3.13, 45.22], [-2.71, 4.06, 43.68], [-4.32, 3.14, 40.58], [-2.71, 4.07, 39.04], [-4.32, 3.13, 37.5], [-2.71, 4.07, 34.44], [-4.32, 3.14, 32.9], [-2.71, 4.07, 31.36]], "relaxed_positions_A": [[-5.22, 7.28, 8.85], [-3.88, -2.09, 7.59], [-6.32, 2.33, 7.84], [-1.69, -2.37, 8.87], [-4.09, 1.52, 8.95], [-3.26, -2.24, 8.89], [-5.54, 1.68, 9.05], [-1.22, 0.43, 9.53], [-6.32, 0.44, 9.51], [-3.64, -1.32, 10.07], [-6.1, 2.83, 10.15], [-2.67, 0.06, 10.76], [-7.44, -0.01, 10.86], [-3.65, 1.35, 11.54], [-8.47, 1.32, 11.54], [-1.68, -0.56, 12.24], [-6.52, -0.54, 12.34], [-1.09, -1.89, 12.73], [-5.94, -1.89, 12.73], [-4.47, -1.7, 13.12], [-6.89, 2.5, 13.12], [-1.82, -2.49, 13.93], [-4.24, 1.7, 13.93], [-3.52, -2.3, 14.56], [-5.94, 1.9, 14.56], [-1.77, 0.33, 15.2], [-6.62, 0.33, 15.2], [-3.56, -1.17, 16.01], [-5.98, 3.02, 16.01], [-2.66, 0.0, 16.4], [-7.5, 0.0, 16.4], [-3.56, 1.17, 16.8], [-8.4, 1.17, 16.8], [-1.77, -0.33, 17.61], [-6.62, -0.33, 17.61], [-1.1, -1.9, 18.24], [-5.94, -1.9, 18.24], [-4.24, -1.7, 18.87], [-6.67, 2.49, 18.87], [-2.05, -2.5, 19.69], [-4.47, 1.7, 19.69], [-3.51, -2.3, 20.08], [-5.94, 1.89, 20.08], [-1.66, 0.52, 20.47], [-6.5, 0.52, 20.47], [-3.67, -1.37, 21.29], [-6.09, 2.82, 21.29], [-2.65, 0.0, 21.92], [-7.49, 0.0, 21.92], [-3.67, 1.37, 22.55], [-8.51, 1.37, 22.55], [-1.66, -0.52, 23.36], [-6.5, -0.52, 23.36], [-1.13, -1.91, 23.79], [-5.94, -1.89, 23.75], [-4.5, -1.7, 24.24], [-6.9, 2.51, 24.19], [-1.94, -2.47, 25.0], [-4.36, 1.74, 25.01], [-3.59, -2.17, 25.76], [-6.03, 2.04, 25.73], [-1.79, 0.4, 26.25], [-6.9, 0.69, 26.67], [-3.48, -1.06, 27.25], [-6.06, 3.25, 27.15], [-2.45, 0.02, 27.57], [-8.25, 0.5, 27.36], [-3.17, 1.25, 28.2], [-4.38, -6.74, 27.38], [-1.46, -0.39, 28.67], [-8.13, -0.13, 28.8], [-4.73, 7.07, 28.6], [-7.64, 3.09, 8.85], [-1.46, 2.1, 7.59], [-3.89, 6.53, 7.84], [-4.11, -6.56, 8.87], [-6.51, -2.68, 8.95], [-5.68, -6.44, 8.89], [-7.96, -2.51, 9.05], [-3.64, -3.77, 9.53], [-3.9, 4.63, 9.51], [-6.06, -5.52, 10.07], [-8.52, -1.36, 10.15], [-5.1, -4.14, 10.76], [-5.02, 4.18, 10.86], [-6.07, -2.84, 11.54], [-6.05, 5.52, 11.54], [-4.11, -4.75, 12.24], [-4.1, 3.66, 12.34], [-8.36, 2.3, 12.73], [-3.51, 2.3, 12.73], [-2.05, 2.5, 13.12], [-4.47, 6.69, 13.12], [-4.24, -6.69, 13.93], [-6.67, -2.49, 13.93], [-1.1, 1.9, 14.56], [-3.52, 6.09, 14.56], [-4.19, -3.86, 15.2], [-4.19, 4.53, 15.2], [-5.98, -5.37, 16.01], [-8.4, -1.17, 16.01], [-5.08, -4.19, 16.4], [-5.08, 4.19, 16.4], [-5.98, -3.02, 16.8], [-5.98, 5.37, 16.8], [-4.19, -4.53, 17.61], [-4.19, 3.86, 17.61], [-3.52, -6.09, 18.24], [-3.52, 2.3, 18.24], [-1.82, 2.49, 18.87], [-4.24, 6.69, 18.87], [-4.47, -6.69, 19.69], [-6.89, -2.5, 19.69], [-5.93, -6.49, 20.08], [-8.36, -2.3, 20.08], [-4.08, -3.67, 20.47], [-4.08, 4.72, 20.47], [-6.09, -5.56, 21.29], [-8.51, -1.37, 21.29], [-5.07, -4.19, 21.92], [-5.07, 4.19, 21.92], [-6.09, -2.82, 22.55], [-6.09, 5.56, 22.55], [-4.08, -4.72, 23.36], [-4.08, 3.67, 23.36], [-8.35, 2.31, 23.74], [-3.55, 2.29, 23.79], [-2.08, 2.39, 24.19], [-4.51, 6.61, 24.2], [-4.27, -6.71, 24.89], [-6.73, -2.52, 24.88], [-5.86, -6.44, 25.67], [-8.3, -2.22, 25.68], [-4.5, -3.5, 26.71], [-4.24, 4.61, 26.23], [-6.56, -4.98, 26.64], [-8.96, -0.8, 26.71], [-5.87, -3.7, 27.36], [-4.98, 4.26, 27.52], [-6.84, -2.56, 27.39], [-5.6, 5.51, 28.18], [-5.83, -4.37, 28.79], [-4.04, 3.72, 28.61], [-2.44, 2.89, 28.41], [-9.21, 0.33, 52.85], [-7.6, 1.26, 51.31], [-9.21, 0.33, 49.77], [-7.6, 1.26, 46.73], [-9.21, 0.33, 45.18], [-7.6, 1.26, 43.64], [-9.21, 0.34, 40.54], [-7.59, 1.27, 39.0], [-9.21, 0.33, 37.46], [-7.61, 1.25, 34.36], [-9.21, 0.35, 32.79], [-7.58, 1.3, 31.29], [-5.98, 0.33, 52.85], [-4.37, 1.26, 51.31], [-5.98, 0.33, 49.77], [-4.37, 1.26, 46.73], [-5.98, 0.33, 45.18], [-4.37, 1.26, 43.64], [-5.98, 0.34, 40.54], [-4.37, 1.27, 39.0], [-5.98, 0.33, 37.46], [-4.37, 1.25, 34.36], [-5.99, 0.33, 32.82], [-4.38, 1.27, 31.28], [-2.75, 0.33, 52.85], [-1.14, 1.26, 51.31], [-2.75, 0.33, 49.77], [-1.14, 1.26, 46.73], [-2.75, 0.33, 45.18], [-1.14, 1.26, 43.64], [-2.75, 0.34, 40.54], [-1.14, 1.27, 39.0], [-2.75, 0.33, 37.46], [-1.13, 1.25, 34.35], [-2.76, 0.33, 32.81], [-1.15, 1.3, 31.27], [-7.59, -2.47, 52.85], [-5.98, -1.53, 51.31], [-7.59, -2.46, 49.77], [-5.98, -1.53, 46.73], [-7.6, -2.47, 45.18], [-5.98, -1.53, 43.64], [-7.59, -2.46, 40.54], [-5.98, -1.53, 39.0], [-7.59, -2.46, 37.46], [-6.0, -1.53, 34.35], [-7.59, -2.47, 32.79], [-5.97, -1.53, 31.26], [-4.37, -2.47, 52.85], [-2.75, -1.53, 51.31], [-4.37, -2.46, 49.77], [-2.75, -1.53, 46.73], [-4.37, -2.47, 45.18], [-2.75, -1.53, 43.64], [-4.37, -2.46, 40.54], [-2.75, -1.53, 39.0], [-4.37, -2.46, 37.46], [-2.75, -1.53, 34.36], [-4.37, -2.46, 32.83], [-2.78, -1.54, 31.28], [-5.98, 5.92, 52.85], [-4.37, 6.85, 51.31], [-5.98, 5.92, 49.77], [-4.37, 6.85, 46.73], [-5.98, 5.92, 45.18], [-4.37, 6.85, 43.64], [-5.98, 5.93, 40.54], [-4.37, 6.86, 39.0], [-5.98, 5.93, 37.46], [-4.37, 6.86, 34.31], [-6.0, 5.91, 32.81], [-4.4, 6.84, 31.25], [-5.98, -5.26, 52.85], [-4.37, -4.33, 51.31], [-5.98, -5.26, 49.77], [-4.37, -4.33, 46.73], [-5.98, -5.26, 45.18], [-4.37, -4.33, 43.64], [-5.98, -5.26, 40.54], [-4.37, -4.32, 39.0], [-5.98, -5.26, 37.46], [-4.37, -4.32, 34.39], [-5.97, -5.26, 32.84], [-4.34, -4.33, 31.31], [-7.59, 3.13, 52.85], [-5.98, 4.06, 51.31], [-7.59, 3.13, 49.77], [-5.98, 4.06, 46.73], [-7.6, 3.13, 45.18], [-5.98, 4.06, 43.64], [-7.59, 3.13, 40.54], [-5.98, 4.06, 39.0], [-7.59, 3.13, 37.46], [-5.97, 4.07, 34.38], [-7.59, 3.13, 32.85], [-5.99, 4.04, 31.29], [-4.37, 3.13, 52.85], [-2.75, 4.06, 51.31], [-4.37, 3.13, 49.77], [-2.75, 4.06, 46.73], [-4.37, 3.13, 45.18], [-2.75, 4.06, 43.64], [-4.37, 3.13, 40.54], [-2.75, 4.06, 39.0], [-4.37, 3.13, 37.46], [-2.75, 4.07, 34.36], [-4.37, 3.13, 32.84], [-2.74, 4.03, 31.31]], "largest_force_eV_per_A": 0.059}, "notes_on_the_results": {"warnings": ["GaPO₄'s bare levels, and so the dipole, are those of its partly filled plane, and may be far from a real surface's. So may the line-up, where the crystals hardly bond.", "The joined cell has rearranged, moving an atom of Ga in GaPO₄ by 3.7 Å, and another search could end elsewhere.", "Alone, the slab of GaPO₄ has rearranged, moving an atom of Ga by 3.9 Å, much as in the joined cell. Its bare levels are that slab's, and the work is measured against it.", "The comparison with measurements had each search's own bare slabs and joined cell, so it doesn't test a work that is found this way."]}, "run_times": ["structure search with the learned potential PET-MAD and D3 (252 atoms): 995 s on 16 vCPUs (AMD EPYC).", "r²SCAN+rVV10 potentials and edges of a bulk crystal in our DFT code, 2 runs (6 to 18 atoms): 5 to 11 s each on 16 vCPUs (AMD EPYC, Intel Xeon).", "HSE06 band edges of a bulk crystal in our DFT code, 2 runs (6 to 18 atoms): 6 to 16 s each on 16 vCPUs (AMD EPYC).", "r²SCAN+rVV10 relaxation of a slab in our DFT code, 3 runs (108 to 252 atoms): 65 to 724 s each on 16 vCPUs (AMD EPYC).", "r²SCAN+rVV10 single point of a slab in our DFT code (252 atoms): 370 s on 60 vCPUs (AMD EPYC).", "r²SCAN+rVV10 single point of a slab in our DFT code, 2 runs (108 to 144 atoms): 105 to 191 s each on 16 vCPUs (AMD EPYC, Intel Xeon).", "r²SCAN+rVV10 single point of the table's slab in our DFT code (144 atoms): 92 s on 16 vCPUs (AMD EPYC).", "r²SCAN+rVV10 single point of a slab in our DFT code, 2 runs (252 atoms): 223 to 266 s each on 60 vCPUs (AMD EPYC, Intel Xeon).", "r²SCAN+rVV10 single point of a slab in our DFT code, 2 runs (108 to 144 atoms): 132 to 238 s each on 16 vCPUs (Intel Xeon).", "potentials and band edges of a bulk crystal in our DFT code, in r²SCAN+rVV10, 2 runs (6 to 18 atoms): 6 to 9 s each on 16 vCPUs (AMD EPYC, Intel Xeon).", "search of a film's placings with the learned potential PET-MAD and D3 (252 atoms): 166 s on 16 vCPUs (Intel Xeon).", "r²SCAN+rVV10 relaxation of a slab in our DFT code (252 atoms): 1,017 s on 32 vCPUs (Intel Xeon).", "HSE06 band edges of GaPO₄, at listed points and over the zone, in our DFT code (18 atoms): 26 s on 16 vCPUs (AMD EPYC).", "HSE06 band edges of MoS₂, at listed points and over the zone, in our DFT code (6 atoms): 10 s on 16 vCPUs (AMD EPYC)."]}